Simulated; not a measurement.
{"material": "P4/nmm ZrSiSe(001) on P2/c ZnWO₄(110)", "family": "metals on semiconductors and insulators", "design": {"substrate": "ZnWO4", "film": "ZrSiSe", "fit": 1}, "method": "One abrupt interface between two stoichiometric slabs in vacuum, at 0 K, with the film strained to the substrate. Indices are on the axes of each space group's standard setting. Each crystal was relaxed beforehand in r²SCAN+rVV10 in VASP. The learned potential PET-MAD ranked its faces and endings, and with D3 chose the arrangement, and but for magnetic metals and some other magnets set the film's thinning and inner displacements and each slab's far face, which DFT holds as they are. r²SCAN+rVV10 in our DFT code (PAW, 480 eV, dipole correction) relaxed up to 6 Å on each side of the interface, and the same atoms of each slab alone, for up to three pairs of endings. The values are those of the pair with the highest work of separation less the cost of its two cuts, which is the potential's less what the bare slabs gain in DFT. Band edges are those of the unstrained bulk crystals in HSE06, plus any spin–orbit shift from r²SCAN in VASP, lined up by the atoms' potentials in each slab's middle, and followed to the interface along any field there.", "check_against_measurements": {"summary": "The barriers were compared with published measurements on 249 pairs, whatever face was measured and with a pair's two barriers related by its measured gap, and were 0.45 eV off for electrons and 0.53 for holes (root mean square), with the largest misses on wide gaps. Their differences between two substrates under one metal beat predicting none, though for electrons only narrowly without the gaps of over 5 eV, but those between two metals on one substrate didn't: they were 0.44 eV off against 0.38, though 70% of those measured at 0.2 eV or more had the right sign. The works were compared with those of 62 pairs, mostly from liquid drops on ceramics or glass and then raised by 28% (the median by which the solid metals' calculated surface energies exceed their liquids' measured surface tensions), and were 0.76 J/m² too high on average, most of all on nitrides, SiC and diamond, and their differences were worse than predicting none (1.04 against 0.54 J/m²). The dipole is unchecked. Where two metals' barriers were calculated to differ by 0.65 eV or more, the measured difference was typically a third of that, so a ranking of metals is the calculation's, and may not hold in real contacts. The 25 electron barriers that were calculated at 0.6 eV or less, with 1.5 eV or more for holes, were 0.5 eV too low on average. About a fifth of the library was added after this comparison: most of its magnets, ordered alloys and semimetals, every crystal of over 24 atoms, and those with Pr, Nd or a noble gas. Eleven electron barriers with those metals, seven of them Cr's, were then 0.77 eV off, or 0.43 without Cr on BN, which was 2.2 eV too low. Three more were stopped unfinished.", "properties": {"electron barrier": {"bar": "missed, with an error in a change of substrate of 0.63 eV, against a bar of 0.40 and 1.31 for predicting no change", "least_change_taken_as_resolved": "0.65 eV"}, "hole barrier": {"bar": "missed, with an error in a change of substrate of 0.80 eV, against a bar of 0.40 and 1.71 for predicting no change", "least_change_taken_as_resolved": "0.8 eV"}}, "failed": {"a barrier's change between two metals on one substrate": "an error of 0.44 eV, against a bar of 0.40 and 0.38 for predicting no change", "work of separation": "an error in a change of 1.04 J/m², against a bar of 0.45 and 0.54 for predicting no change"}}, "known_limit": "Against measurements of liquid metals on crystals with a gap, this method's works of separation did worse than predicting no change. They are those of ideal, clean faces, and can be many times the measured ones, above all on diamond, SiC and nitrides.", "warnings": ["Nothing tests how far the two crystals would react in time, or whether this interface could be grown. Other faces, endings or oxygen contents can give very different values."], "caution": "Some of these results are doubtful; see the notes after them.", "substrate": {"formula": "ZnWO4", "space_group": "P2/c", "lattice_lengths_A": [4.661, 5.689, 4.908], "face": "(110)", "cells_in_the_ending": 1, "outer_planes_before_relaxing": "ZnWO₂, O₂ at 0.8 Å, O₂ at 2.0 Å, ZnWO₂ at 2.7 Å", "on_the_relaxed_bare_face": "each element's outermost atom lies at a depth of 0.0 Å for O, 1.2 Å for Zn and 1.2 Å for W", "hse06_gap_eV": 4.35, "r2scan_rvv10_gap_without_spin_orbit_coupling_eV": 3.26, "spin_orbit_coupling_included": true, "bare_ionisation_energy_eV": 9.17, "bare_electron_affinity_eV": 4.83}, "film": {"formula": "ZrSiSe", "space_group": "P4/nmm", "lattice_lengths_A": [3.61, 3.61, 8.538], "face": "(001)", "cells_in_the_ending": 1, "outer_planes_before_relaxing": "Se, Zr at 1.0 Å", "on_the_relaxed_bare_face": "each element's outermost atom lies at a depth of 0.0 Å for Se, 1.2 Å for Zr and 3.4 Å for Si", "note": "The lattice lengths are the unstrained crystal's, and the bare levels the strained film's.", "bare_work_function_eV": 4.87}, "fit": "6 cells of ZrSiSe(001) on 2 of ZnWO₄(110), with [110] along [001], in 72.2 Å² and 192 atoms; the film is strained by −3.6% and −4.2% in the plane and +5.6% along its normal", "values": {"electron_barrier_eV": 0.25, "hole_barrier_eV": 4.1, "work_of_separation_J_per_m2": 0.28, "shortest_distance_across_A": 2.94, "interface_dipole_eV": -0.2}, "standard_errors": {"electron_barrier_eV": 0.2, "hole_barrier_eV": 0.2, "interface_dipole_eV": 0.2}, "definitions": {"electron_barrier_eV": "The substrate's conduction edge less the Fermi level.", "hole_barrier_eV": "The Fermi level less the substrate's valence edge.", "work_of_separation_J_per_m2": "The energy to part the interface into two relaxed slabs, with the film still strained.", "shortest_distance_across_A": "The shortest distance between an atom of the substrate and one of the film.", "interface_dipole_eV": "How far joining raises the film's levels against the substrate's, from where a common vacuum level puts them.", "standard_errors": "Rough allowances for tied endings, a field in a slab, charge in r²SCAN's bands or a semimetal's gap on the k-mesh. They aren't statistical, and leave out the method's own error."}, "search": ["the learned potential PET-MAD, with D3's dispersion, relaxed 32 placings of 2 pairs of endings, and has a work of separation of 0.39 J/m² for this one", "ZnWO₄ ends, before relaxing and in one cell of its face, in ZnWO₂, O₂ at 0.8 Å, O₂ at 2.0 Å, ZnWO₂ at 2.7 Å", "ZrSiSe ends, before relaxing and in one cell of its face, in Se, Zr at 1.0 Å"], "other_endings": ["in the same DFT with ZnWO₄ ending in O, O at 1.1 Å, ZnWO₂ at 1.8 Å, ZnWO₂ at 2.8 Å (the cut goes through a plane of O₂, and leaves it partly filled, with O), which ranks 0.09 J/m² behind: electron barrier 0.21 eV, hole barrier 4.14 eV, dipole −0.54 eV and work of separation 0.18 J/m², with a bare ionisation energy of 9.55 eV for ZnWO₄ and Se–O nearest across (its joined cell's furthest atom, of Zn, moved 0.37 Å; less sure, for charge in r²SCAN's own bands)"], "bonding": "shortest distance across 2.94 Å (Zr–O, the film's atom first); contacts within 1.17 times their covalent radii and 0.7 Å of both atoms' shortest: none", "structure": {"cell_A": [[4.908, 0.0, 0.0], [-0.078, 14.709, 0.0], [0.0, 0.0, 50.4]], "symbols": "O O Zn W O O O O W Zn O O O O Zn W O O O O W Zn O O O O Zn W O O O O W Zn O O O O Zn W O O O O W Zn O O O O Zn W O O O O W Zn O O O O Zn W O O O O W Zn O O O O Zn W O O O O W Zn O O O O Zn W O O O O W Zn O O O O Zn W O O O O W Zn O O O O Zn W O O O O W Zn O O Se Zr Si Si Zr Se Se Zr Si Si Zr Se Se Zr Si Si Zr Se Se Zr Si Si Zr Se Se Zr Si Si Zr Se Se Zr Si Si Zr Se Se Zr Si Si Zr Se Se Zr Si Si Zr Se Se Zr Si Si Zr Se Se Zr Si Si Zr Se Se Zr Si Si Zr Se Se Zr Si Si Zr Se", "substrate_atoms": 120, "positions_from_the_learned_potential_A": [[4.23, 4.65, 7.21], [3.62, 1.73, 6.98], [4.06, 6.29, 8.08], [3.6, 3.13, 7.99], [1.92, 3.53, 8.38], [0.62, 0.1, 8.49], [4.44, 2.74, 9.55], [2.83, 6.39, 9.6], [1.32, 0.03, 10.12], [1.23, 3.64, 10.2], [2.06, 1.62, 10.38], [0.33, 5.46, 10.35], [4.67, 0.31, 11.19], [2.96, 4.18, 11.25], [3.75, 2.11, 11.42], [3.73, 5.77, 11.48], [2.17, 6.74, 11.95], [0.54, 3.07, 12.13], [4.48, 5.67, 13.09], [2.84, 1.99, 13.24], [1.29, 2.97, 13.75], [1.27, 6.63, 13.77], [2.03, 4.59, 13.97], [0.38, 1.06, 14.0], [4.64, 3.28, 14.81], [2.96, 7.1, 14.85], [3.72, 5.06, 15.05], [3.74, 1.37, 15.07], [2.19, 2.35, 15.57], [0.51, 6.03, 15.73], [4.48, 1.26, 16.7], [2.8, 4.94, 16.85], [1.25, 5.93, 17.36], [1.27, 2.23, 17.37], [2.03, 0.19, 17.58], [0.34, 4.02, 17.61], [4.6, 6.23, 18.42], [2.96, 2.7, 18.45], [3.72, 0.66, 18.66], [3.7, 4.32, 18.67], [2.15, 5.3, 19.18], [0.51, 1.63, 19.33], [4.48, 4.21, 20.29], [2.83, 0.54, 20.51], [1.27, 1.5, 20.94], [1.23, 5.25, 20.91], [2.02, 3.09, 21.16], [0.29, 6.98, 21.2], [4.7, 1.87, 22.16], [2.91, 5.65, 21.98], [3.75, 3.67, 22.11], [3.64, 7.27, 22.25], [2.17, 0.96, 22.87], [0.59, 4.57, 22.84], [4.24, 7.08, 23.89], [3.1, 3.79, 23.98], [1.5, 4.39, 24.35], [0.73, 1.38, 24.15], [1.61, 6.02, 25.09], [0.75, 2.97, 25.19], [4.19, 12.01, 7.21], [3.58, 9.08, 6.98], [4.02, 13.64, 8.08], [3.56, 10.49, 7.99], [1.88, 10.89, 8.38], [0.58, 7.46, 8.49], [4.4, 10.1, 9.55], [2.79, 13.74, 9.6], [1.28, 7.38, 10.12], [1.19, 11.0, 10.2], [2.02, 8.98, 10.38], [0.29, 12.81, 10.35], [4.63, 7.67, 11.19], [2.92, 11.53, 11.25], [3.71, 9.46, 11.42], [3.69, 13.12, 11.48], [2.13, 14.09, 11.95], [0.5, 10.42, 12.13], [4.44, 13.02, 13.09], [2.8, 9.35, 13.24], [1.25, 10.33, 13.75], [1.23, 13.98, 13.77], [1.99, 11.95, 13.97], [0.34, 8.42, 14.0], [4.6, 10.63, 14.81], [2.92, 14.46, 14.85], [3.68, 12.42, 15.05], [3.7, 8.72, 15.07], [2.15, 9.7, 15.57], [0.47, 13.38, 15.73], [4.44, 8.62, 16.7], [2.76, 12.3, 16.85], [1.21, 13.28, 17.36], [1.23, 9.58, 17.37], [1.99, 7.55, 17.58], [0.31, 11.37, 17.61], [4.56, 13.58, 18.42], [2.92, 10.06, 18.45], [3.68, 8.02, 18.66], [3.66, 11.67, 18.67], [2.11, 12.66, 19.18], [0.47, 8.98, 19.33], [4.39, 11.6, 20.32], [2.73, 7.92, 20.43], [1.2, 8.89, 20.95], [1.17, 12.5, 21.02], [1.93, 10.5, 21.23], [0.26, 14.33, 21.3], [4.54, 9.17, 22.02], [2.84, 13.04, 22.15], [3.67, 10.98, 22.27], [3.61, 14.62, 22.37], [2.07, 8.22, 22.78], [0.42, 11.89, 23.05], [4.35, 14.62, 23.99], [2.92, 10.98, 24.13], [1.21, 11.16, 24.51], [1.08, 7.76, 24.45], [1.07, 12.12, 25.98], [0.58, 9.53, 24.88], [1.16, 7.21, 43.42], [1.17, 4.75, 42.21], [4.84, 5.98, 40.05], [2.39, 5.98, 40.04], [1.16, 7.2, 37.87], [1.17, 4.75, 36.73], [1.16, 7.2, 34.36], [1.17, 4.75, 33.22], [4.84, 5.98, 31.06], [2.39, 5.98, 31.06], [1.16, 7.19, 28.91], [1.17, 4.75, 27.78], [1.13, 12.11, 43.42], [1.14, 9.66, 42.21], [4.82, 10.88, 40.05], [2.37, 10.88, 40.04], [1.13, 12.1, 37.87], [1.14, 9.65, 36.73], [1.13, 12.11, 34.36], [1.14, 9.65, 33.22], [4.82, 10.89, 31.04], [2.36, 10.89, 31.03], [1.12, 12.12, 28.78], [1.16, 9.6, 27.79], [3.6, 9.66, 43.42], [3.61, 7.21, 42.21], [2.38, 8.43, 40.05], [4.83, 8.43, 40.04], [3.6, 9.65, 37.87], [3.61, 7.2, 36.73], [3.6, 9.65, 34.36], [3.61, 7.2, 33.22], [2.38, 8.43, 31.06], [4.84, 8.43, 31.06], [3.61, 9.66, 28.89], [3.62, 7.2, 27.67], [1.18, 2.3, 43.42], [1.12, 14.56, 42.21], [4.87, 1.07, 40.05], [2.42, 1.07, 40.04], [1.18, 2.3, 37.87], [1.12, 14.56, 36.73], [1.18, 2.3, 34.36], [1.12, 14.56, 33.22], [4.86, 1.07, 31.05], [2.41, 1.07, 31.04], [1.17, 2.3, 28.9], [1.11, 14.62, 27.64], [3.57, 14.56, 43.42], [3.58, 12.11, 42.21], [2.35, 13.33, 40.05], [4.81, 13.33, 40.04], [3.57, 14.55, 37.87], [3.58, 12.1, 36.73], [3.57, 14.56, 34.36], [3.58, 12.11, 33.22], [2.35, 13.33, 31.03], [4.8, 13.33, 31.02], [3.56, 14.56, 28.86], [3.57, 12.1, 27.68], [3.62, 4.76, 43.42], [3.64, 2.3, 42.21], [2.4, 3.53, 40.05], [4.86, 3.53, 40.04], [3.62, 4.75, 37.87], [3.64, 2.3, 36.73], [3.62, 4.75, 34.36], [3.64, 2.3, 33.22], [2.4, 3.52, 31.06], [4.85, 3.52, 31.06], [3.62, 4.75, 28.91], [3.62, 2.32, 27.68]], "relaxed_positions_A": [[4.23, 4.65, 7.21], [3.62, 1.73, 6.98], [4.06, 6.29, 8.08], [3.6, 3.13, 7.99], [1.92, 3.53, 8.38], [0.62, 0.1, 8.49], [4.44, 2.74, 9.55], [2.83, 6.39, 9.6], [1.32, 0.03, 10.12], [1.23, 3.64, 10.2], [2.06, 1.62, 10.38], [0.33, 5.46, 10.35], [4.67, 0.31, 11.19], [2.96, 4.18, 11.25], [3.75, 2.11, 11.42], [3.73, 5.77, 11.48], [2.17, 6.74, 11.95], [0.54, 3.07, 12.13], [4.48, 5.67, 13.09], [2.84, 1.99, 13.24], [1.29, 2.97, 13.75], [1.27, 6.63, 13.77], [2.03, 4.59, 13.97], [0.38, 1.06, 14.0], [4.64, 3.28, 14.81], [2.96, 7.1, 14.85], [3.72, 5.06, 15.05], [3.74, 1.37, 15.07], [2.19, 2.35, 15.57], [0.51, 6.03, 15.73], [4.48, 1.26, 16.7], [2.8, 4.94, 16.85], [1.25, 5.93, 17.36], [1.27, 2.23, 17.37], [2.03, 0.19, 17.58], [0.34, 4.02, 17.61], [4.6, 6.23, 18.42], [2.96, 2.7, 18.45], [3.72, 0.66, 18.66], [3.7, 4.32, 18.67], [2.15, 5.3, 19.18], [0.51, 1.63, 19.33], [4.48, 4.21, 20.28], [2.83, 0.54, 20.51], [1.27, 1.51, 20.95], [1.25, 5.23, 20.95], [2.03, 3.1, 21.15], [0.31, 6.97, 21.2], [4.69, 1.86, 22.13], [2.93, 5.64, 21.98], [3.77, 3.65, 22.14], [3.66, 7.26, 22.27], [2.17, 0.95, 22.86], [0.59, 4.55, 22.87], [4.28, 7.07, 23.89], [3.09, 3.79, 23.99], [1.48, 4.37, 24.4], [0.83, 1.27, 24.27], [1.62, 6.02, 25.08], [0.75, 2.91, 25.2], [4.19, 12.01, 7.21], [3.58, 9.08, 6.98], [4.02, 13.64, 8.08], [3.56, 10.49, 7.99], [1.88, 10.89, 8.38], [0.58, 7.46, 8.49], [4.4, 10.1, 9.55], [2.79, 13.74, 9.6], [1.28, 7.38, 10.12], [1.19, 11.0, 10.2], [2.02, 8.98, 10.38], [0.29, 12.81, 10.35], [4.63, 7.67, 11.19], [2.92, 11.53, 11.25], [3.71, 9.46, 11.42], [3.69, 13.12, 11.48], [2.13, 14.09, 11.95], [0.5, 10.42, 12.13], [4.44, 13.02, 13.09], [2.8, 9.35, 13.24], [1.25, 10.33, 13.75], [1.23, 13.98, 13.77], [1.99, 11.95, 13.97], [0.34, 8.42, 14.0], [4.6, 10.63, 14.81], [2.92, 14.46, 14.85], [3.68, 12.42, 15.05], [3.7, 8.72, 15.07], [2.15, 9.7, 15.57], [0.47, 13.38, 15.73], [4.44, 8.62, 16.7], [2.76, 12.3, 16.85], [1.21, 13.28, 17.36], [1.23, 9.58, 17.37], [1.99, 7.55, 17.58], [0.31, 11.37, 17.61], [4.56, 13.58, 18.42], [2.92, 10.06, 18.45], [3.68, 8.02, 18.66], [3.66, 11.67, 18.67], [2.11, 12.66, 19.18], [0.47, 8.98, 19.33], [4.4, 11.59, 20.3], [2.74, 7.9, 20.42], [1.21, 8.87, 20.95], [1.18, 12.5, 21.06], [1.96, 10.48, 21.21], [0.27, 14.33, 21.28], [4.56, 9.16, 22.02], [2.86, 13.03, 22.14], [3.68, 10.96, 22.27], [3.63, 14.62, 22.36], [2.09, 8.21, 22.78], [0.43, 11.89, 22.98], [4.37, 14.6, 23.98], [2.94, 10.98, 24.1], [1.22, 11.17, 24.47], [1.12, 7.77, 24.5], [1.07, 12.17, 25.88], [0.59, 9.54, 24.86], [1.15, 7.21, 43.47], [1.17, 4.76, 42.26], [4.84, 5.98, 40.1], [2.39, 5.98, 40.09], [1.15, 7.2, 37.92], [1.16, 4.75, 36.78], [1.15, 7.2, 34.41], [1.17, 4.75, 33.27], [4.84, 5.98, 31.09], [2.39, 5.98, 31.09], [1.16, 7.19, 28.93], [1.17, 4.74, 27.76], [1.13, 12.11, 43.47], [1.14, 9.66, 42.26], [4.81, 10.88, 40.1], [2.36, 10.88, 40.09], [1.13, 12.1, 37.92], [1.14, 9.65, 36.78], [1.13, 12.11, 34.41], [1.14, 9.66, 33.27], [4.82, 10.89, 31.07], [2.36, 10.89, 31.07], [1.12, 12.12, 28.82], [1.16, 9.61, 27.79], [3.59, 9.66, 43.47], [3.61, 7.21, 42.26], [2.37, 8.43, 40.1], [4.83, 8.43, 40.09], [3.59, 9.65, 37.92], [3.61, 7.2, 36.78], [3.59, 9.66, 34.41], [3.61, 7.2, 33.27], [2.38, 8.43, 31.09], [4.83, 8.43, 31.09], [3.6, 9.65, 28.91], [3.62, 7.2, 27.67], [1.18, 2.31, 43.47], [1.11, 14.56, 42.26], [4.87, 1.08, 40.1], [2.41, 1.08, 40.09], [1.18, 2.3, 37.92], [1.11, 14.56, 36.78], [1.18, 2.3, 34.41], [1.11, 14.56, 33.27], [4.86, 1.07, 31.08], [2.41, 1.07, 31.08], [1.17, 2.3, 28.91], [1.11, 14.62, 27.64], [3.57, 14.56, 43.47], [3.58, 12.11, 42.26], [2.35, 13.33, 40.1], [4.8, 13.33, 40.09], [3.57, 14.56, 37.92], [3.58, 12.11, 36.78], [3.57, 14.56, 34.41], [3.58, 12.11, 33.27], [2.34, 13.33, 31.06], [4.8, 13.33, 31.06], [3.56, 14.57, 28.88], [3.57, 12.1, 27.71], [3.62, 4.76, 43.47], [3.63, 2.3, 42.26], [2.4, 3.53, 40.1], [4.85, 3.53, 40.09], [3.62, 4.75, 37.92], [3.63, 2.3, 36.78], [3.62, 4.75, 34.41], [3.63, 2.3, 33.27], [2.4, 3.52, 31.09], [4.85, 3.52, 31.09], [3.62, 4.75, 28.92], [3.61, 2.32, 27.68]], "largest_force_eV_per_A": 0.025}, "notes_on_the_results": {"warnings": ["The Fermi level has reached r²SCAN's own conduction band, whose carriers hold it back, so the barriers are less sure. The edges are read just behind the relaxed atoms.", "ZrSiSe has few states at its Fermi level, which its faces, strain or doping can therefore move, and it's calculated without spin–orbit coupling.", "The joined cell has rearranged, moving an atom of O in ZnWO₄ by 1.9 Å, and another search could end elsewhere.", "Alone, the slab of ZnWO₄ has rearranged, moving an atom of O by 1.7 Å, much as in the joined cell. Its bare levels are that slab's, and the work is measured against it."]}, "run_times": ["structure search with the learned potential PET-MAD and D3 (192 atoms): 394 s on 16 vCPUs (Intel Xeon).", "r²SCAN+rVV10 potentials and edges of a bulk crystal in our DFT code (12 atoms): 11 s on 16 vCPUs (Intel Xeon).", "HSE06 band edges of a bulk crystal in our DFT code (12 atoms): 9 s on 16 vCPUs (AMD EPYC).", "r²SCAN+rVV10 relaxation of a slab in our DFT code, 5 runs (72 to 192 atoms): 119 to 696 s each on 16 vCPUs (AMD EPYC).", "r²SCAN+rVV10 single point of a slab in our DFT code, 4 runs (120 to 192 atoms): 156 to 1,644 s each on 60 vCPUs (Intel Xeon).", "r²SCAN+rVV10 single point of a slab in our DFT code (72 atoms): 192 s on 16 vCPUs (AMD EPYC)."]}